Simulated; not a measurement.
{"formula": "SrLaPt2", "space_group": "P2_1/m", "property": "Bader charges", "method": {"name": "r²SCAN, with Bader's analysis of the density", "program": "our DFT code", "known_error": "In our tests on over 100 crystals, our DFT code's and VASP's mean charges of an element differed by 0.01 e in the median, and by about 0.3 e at most, in perchlorates, where our DFT code's match a calculation with all the electrons."}, "notes": ["Sites are numbered by element in the order of the structure's list, and are given only where an element's atoms differ by 0.05 e or more.", "A Bader charge is not an oxidation state: in a salt it's usually smaller, and in an alloy it also counts how the atoms share the space.", "Our own script averages the atoms' charges, and gives any maximum of the density on a bond between two like atoms of a non-metal or metalloid to those atoms.", "Electrons between the atoms, as in an electride, count as an atom's unless the density has a maximum there.", "The values leave out spin–orbit coupling."], "caution": "The crystal's structure or ground state is in some doubt; see the notes after the results.", "values": {"mean_charges_e": {"Sr": 1.35, "La": 1.53, "Pt": -1.44}, "charges_of_unlike_sites_e": {"Pt1": -1.47, "Pt2": -1.42}, "mean_basin_volumes_Å3": {"Sr": 19.5, "La": 21.8, "Pt": 31.2}}, "structure": {"cell": {"a": 6.021, "b": 4.454, "c": 8.235, "beta": 110.01}, "sites": [["Sr", "2e", 0.2279, 0.25, 0.4344], ["La", "2e", 0.2174, 0.25, 0.9273], ["Pt", "2e", 0.6543, 0.25, 0.2688], ["Pt", "2e", 0.6799, 0.25, 0.8116]], "relaxed_in": "r²SCAN", "starting_structure": "a guess, made by putting other elements into another crystal's structure, and relaxing or resizing it with learned potentials"}, "ground_state": {"method": "r²SCAN", "program": "our DFT code", "energy_above_hull_meV_per_atom": 0, "magnetic_order": "none"}, "notes_on_the_results": {"notes": ["The remaining notes are on the crystal's structure and ground state.", "Learned potentials relaxed some other structures of this formula and put them higher, and DFT didn't calculate them, so one may still be lower."]}, "run_times": {"this_property": ["Our DFT code, r²SCAN single point with Bader charges (8 atoms, 432 k-points): 21 s on 16 vCPUs (Intel Xeon)."]}}